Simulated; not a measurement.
{"formula": "RaTe2O6", "space_group": "Cmcm", "property": "Bader charges", "method": {"name": "r²SCAN, with Bader's analysis of the density", "program": "our DFT code", "known_error": "In our tests on over 100 crystals, our DFT code's and VASP's mean charges of an element differed by 0.01 e in the median, and by about 0.3 e at most, in perchlorates, where our DFT code's match a calculation with all the electrons."}, "notes": ["Sites are numbered by element in the order of the structure's list, and are given only where an element's atoms differ by 0.05 e or more.", "A Bader charge is not an oxidation state: in a salt it's usually smaller, and in an alloy it also counts how the atoms share the space.", "Our own script averages the atoms' charges, and gives any maximum of the density on a bond between two like atoms of a non-metal or metalloid to those atoms.", "The values leave out spin–orbit coupling.", "The remaining notes are on the crystal's structure and ground state.", "Nearly all the compounds of Ra from which the hull is built are copies of like elements' compounds, so a missing competing phase is likelier than usual.", "The gap in r²SCAN is typically 20 to 30% too narrow, by our tests."], "values": {"mean_charges_e": {"Ra": 1.73, "Te": 2.9, "O": -1.25}, "charges_of_unlike_sites_e": {"Te1": 3.44, "Te2": 2.35, "O1": -1.22, "O2": -1.27, "O3": -1.26}, "mean_basin_volumes_Å3": {"Ra": 28.4, "Te": 12.2, "O": 14.0}}, "structure": {"cell": {"a": 5.632, "b": 13.166, "c": 7.372}, "sites": [["Ra", "4c", 0, 0.2806, 0.25], ["Te", "4a", 0, 0, 0], ["Te", "4c", 0, 0.5832, 0.25], ["O", "4c", 0, 0.7221, 0.25], ["O", "4c", 0, 0.9525, 0.25], ["O", "16h", 0.2355, 0.1023, 0.0461]], "relaxed_in": "r²SCAN", "starting_structure": "a guess, made by putting other elements into another crystal's structure, with its cell estimated from like compounds, by learned potentials and a fit to DFT's volumes"}, "ground_state": {"method": "r²SCAN", "program": "our DFT code", "energy_above_hull_meV_per_atom": 0, "magnetic_order": "none"}, "run_times": {"this_property": ["Our DFT code, r²SCAN single point with Bader charges (18 atoms, 160 k-points): 90 s on 4 vCPUs (Intel Xeon)."]}}